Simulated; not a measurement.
{"material": "R-3m Sb(0001) on Cmcm Ta₃N₅(110)", "family": "metals on semiconductors and insulators", "design": {"substrate": "Ta3N5", "film": "Sb", "fit": 1}, "method": "One abrupt interface between two stoichiometric slabs in vacuum, at 0 K, with the film strained to the substrate. Indices are on the axes of each space group's standard setting. Each crystal was relaxed beforehand in r²SCAN+rVV10 in VASP. The learned potential PET-MAD ranked its faces and endings, and with D3 chose the arrangement, and but for magnetic metals and some other magnets set the film's thinning and inner displacements and each slab's far face, which DFT holds as they are. r²SCAN+rVV10 in our DFT code (PAW, 480 eV, dipole correction) relaxed up to 6 Å on each side of the interface, and the same atoms of each slab alone, for up to three pairs of endings. The values are those of the pair with the highest work of separation less the cost of its two cuts, which is the potential's less what the bare slabs gain in DFT. Band edges are those of the unstrained bulk crystals in HSE06, plus any spin–orbit shift from r²SCAN in VASP, lined up by the atoms' potentials in each slab's middle, and followed to the interface along any field there.", "check_against_measurements": {"summary": "The barriers were compared with published measurements on 249 pairs, whatever face was measured and with a pair's two barriers related by its measured gap, and were 0.45 eV off for electrons and 0.53 for holes (root mean square), with the largest misses on wide gaps. Their differences between two substrates under one metal beat predicting none, though for electrons only narrowly without the gaps of over 5 eV, but those between two metals on one substrate didn't: they were 0.44 eV off against 0.38, though 70% of those measured at 0.2 eV or more had the right sign. The works were compared with those of 62 pairs, mostly from liquid drops on ceramics or glass and then raised by 28% (the median by which the solid metals' calculated surface energies exceed their liquids' measured surface tensions), and were 0.76 J/m² too high on average, most of all on nitrides, SiC and diamond, and their differences were worse than predicting none (1.04 against 0.54 J/m²). The dipole is unchecked. Where two metals' barriers were calculated to differ by 0.65 eV or more, the measured difference was typically a third of that, so a ranking of metals is the calculation's, and may not hold in real contacts. The 25 electron barriers that were calculated at 0.6 eV or less, with 1.5 eV or more for holes, were 0.5 eV too low on average. About a fifth of the library was added after this comparison: most of its magnets, ordered alloys and semimetals, every crystal of over 24 atoms, and those with Pr, Nd or a noble gas. Eleven electron barriers with those metals, seven of them Cr's, were then 0.77 eV off, or 0.43 without Cr on BN, which was 2.2 eV too low. Three more were stopped unfinished.", "properties": {"electron barrier": {"bar": "missed, with an error in a change of substrate of 0.63 eV, against a bar of 0.40 and 1.31 for predicting no change", "least_change_taken_as_resolved": "0.65 eV"}, "hole barrier": {"bar": "missed, with an error in a change of substrate of 0.80 eV, against a bar of 0.40 and 1.71 for predicting no change", "least_change_taken_as_resolved": "0.8 eV"}}, "failed": {"a barrier's change between two metals on one substrate": "an error of 0.44 eV, against a bar of 0.40 and 0.38 for predicting no change", "work of separation": "an error in a change of 1.04 J/m², against a bar of 0.45 and 0.54 for predicting no change"}}, "known_limit": "Against measurements of liquid metals on crystals with a gap, this method's works of separation did worse than predicting no change. They are those of ideal, clean faces, and can be many times the measured ones, above all on diamond, SiC and nitrides. Our DFT code often warns that a k-mesh, which is shifted off Γ, lacks the crystal's symmetry. For 107 bulk crystals with that warning, the HSE06 gaps were within 0.1 eV of VASP's. Its effect on the slabs is untested.", "warnings": ["Nothing tests how far the two crystals would react in time, or whether this interface could be grown. Other faces, endings or oxygen contents can give very different values."], "caution": "Some of these results are doubtful; see the notes after them.", "substrate": {"formula": "Ta3N5", "space_group": "Cmcm", "lattice_lengths_A": [3.874, 10.24, 10.272], "face": "(110)", "cells_in_the_ending": 1, "outer_planes_before_relaxing": "N₃, Ta₃ at 0.6 Å, N₂ at 0.9 Å, N₂ at 1.3 Å", "on_the_relaxed_bare_face": "each element's outermost atom lies at a depth of 0.0 Å for N and 0.5 Å for Ta", "hse06_gap_eV": 2.24, "r2scan_rvv10_gap_without_spin_orbit_coupling_eV": 1.58, "spin_orbit_coupling_included": true, "bare_ionisation_energy_eV": 6.24, "bare_electron_affinity_eV": 4.01}, "film": {"formula": "Sb", "space_group": "R-3m", "lattice_lengths_A": [4.33, 4.33, 11.337], "face": "(0001)", "cells_in_the_ending": 1, "outer_planes_before_relaxing": "Sb, Sb at 1.5 Å", "note": "The lattice lengths are the unstrained crystal's, and the bare levels the strained film's.", "bare_work_function_eV": 4.38}, "fit": "7 cells of Sb(0001) on 2 of Ta₃N₅(110), with [5-4-10] along [1-10], in 112.5 Å² and 280 atoms; the film is strained by +3.5% and −4.4% in the plane and +0.8% along its normal", "values": {"electron_barrier_eV": 0.66, "hole_barrier_eV": 1.57, "work_of_separation_J_per_m2": 0.46, "shortest_distance_across_A": 2.67, "interface_dipole_eV": -0.29}, "standard_errors": {}, "definitions": {"electron_barrier_eV": "The substrate's conduction edge less the Fermi level.", "hole_barrier_eV": "The Fermi level less the substrate's valence edge.", "work_of_separation_J_per_m2": "The energy to part the interface into two relaxed slabs, with the film still strained.", "shortest_distance_across_A": "The shortest distance between an atom of the substrate and one of the film.", "interface_dipole_eV": "How far joining raises the film's levels against the substrate's, from where a common vacuum level puts them."}, "search": ["the learned potential PET-MAD, with D3's dispersion, relaxed 32 placings, and has a work of separation of 0.55 J/m² for this one", "Ta₃N₅ ends, before relaxing and in one cell of its face, in N₃, Ta₃ at 0.6 Å, N₂ at 0.9 Å, N₂ at 1.3 Å", "Sb ends, before relaxing and in one cell of its face, in Sb, Sb at 1.5 Å"], "other_endings": [], "bonding": "shortest distance across 2.67 Å (Sb–N, the film's atom first); contacts within 1.17 times their covalent radii and 0.7 Å of both atoms' shortest: Sb–Ta 4.4 per nm² at 3.06–3.55 Å", "structure": {"cell_A": [[-10.949, 0.0, 0.0], [-5.474, -10.272, 0.0], [0.0, 0.0, 53.76]], "symbols": "N N N Ta Ta Ta N N N N Ta Ta Ta N N N N N N Ta Ta Ta N N N N Ta Ta Ta N N N N N N Ta Ta Ta N N N N Ta Ta Ta N N N N N N Ta Ta Ta N N N N Ta Ta Ta N N N N N N Ta Ta Ta N N N N Ta Ta Ta N N N N N N Ta Ta Ta N N N N Ta Ta Ta N N N N N N Ta Ta Ta N N N N Ta Ta Ta N N N N N N Ta Ta Ta N N N N Ta Ta Ta N N N N N N Ta Ta Ta N N N N Ta Ta Ta N N N N N N Ta Ta Ta N N N N Ta Ta Ta N N N N N N Ta Ta Ta N N N N Ta Ta Ta N N N N N N Ta Ta Ta N N N N Ta Ta Ta N N N N N N Ta Ta Ta N N N N Ta Ta Ta N N N N N N Ta Ta Ta N N N N Ta Ta Ta N N N Sb Sb Sb Sb Sb Sb Sb Sb Sb Sb Sb Sb Sb Sb Sb Sb Sb Sb Sb Sb Sb Sb Sb Sb Sb Sb Sb Sb Sb Sb Sb Sb Sb Sb Sb Sb Sb Sb Sb Sb Sb Sb Sb Sb Sb Sb Sb Sb Sb Sb Sb Sb Sb Sb Sb Sb", "substrate_atoms": 224, "positions_from_the_learned_potential_A": [[-5.45, -0.76, 7.25], [-5.46, -4.37, 7.25], [-10.22, -7.7, 7.55], [-10.09, -2.57, 7.79], [-9.58, -5.77, 7.97], [-9.58, -9.63, 7.97], [-8.52, -1.26, 8.09], [-8.53, -3.87, 8.09], [-7.65, -9.06, 8.45], [-7.65, -6.35, 8.45], [-6.88, -4.51, 8.73], [-6.88, -0.62, 8.73], [-6.3, -7.7, 9.01], [-5.79, -2.57, 9.28], [-10.58, -9.52, 9.54], [-10.58, -5.89, 9.54], [-7.04, -0.76, 10.84], [-7.03, -4.37, 10.85], [-6.38, -7.7, 11.1], [-5.99, -2.57, 11.3], [-10.86, -5.75, 11.53], [-10.86, -9.67, 11.53], [-10.03, -1.23, 11.89], [-10.03, -3.91, 11.89], [-9.12, -9.05, 12.15], [-9.12, -6.36, 12.15], [-8.29, -4.52, 12.47], [-8.29, -0.62, 12.47], [-7.68, -7.7, 12.7], [-7.3, -2.57, 12.84], [-6.62, -9.52, 13.1], [-6.62, -5.89, 13.1], [-8.42, -0.76, 14.49], [-8.42, -4.38, 14.49], [-7.74, -7.7, 14.75], [-7.35, -2.57, 14.89], [-6.75, -5.75, 15.12], [-6.75, -9.66, 15.12], [-5.92, -1.22, 15.44], [-5.92, -3.91, 15.44], [-10.49, -9.05, 15.78], [-10.49, -6.36, 15.78], [-9.66, -4.52, 16.09], [-9.66, -0.62, 16.09], [-9.05, -7.7, 16.32], [-8.67, -2.57, 16.46], [-7.99, -9.52, 16.72], [-7.99, -5.89, 16.72], [-9.79, -0.76, 18.11], [-9.79, -4.38, 18.11], [-9.11, -7.7, 18.37], [-8.72, -2.57, 18.52], [-8.12, -5.75, 18.74], [-8.12, -9.66, 18.74], [-7.29, -1.22, 19.06], [-7.29, -3.91, 19.06], [-6.39, -9.05, 19.4], [-6.39, -6.36, 19.4], [-5.56, -4.52, 19.71], [-5.56, -0.62, 19.71], [-10.42, -7.7, 19.94], [-10.04, -2.57, 20.09], [-9.36, -9.52, 20.35], [-9.36, -5.89, 20.35], [-5.69, -0.76, 21.74], [-5.69, -4.38, 21.74], [-10.48, -7.7, 21.99], [-10.09, -2.57, 22.14], [-9.49, -5.75, 22.37], [-9.49, -9.66, 22.37], [-8.66, -1.22, 22.68], [-8.66, -3.91, 22.68], [-7.76, -9.05, 23.02], [-7.76, -6.36, 23.02], [-6.93, -4.52, 23.34], [-6.93, -0.62, 23.34], [-6.32, -7.7, 23.57], [-5.94, -2.57, 23.71], [-10.73, -9.52, 23.97], [-10.73, -5.89, 23.97], [-7.06, -0.76, 25.36], [-7.06, -4.38, 25.36], [-6.37, -7.7, 25.62], [-5.99, -2.57, 25.76], [-10.86, -5.75, 25.99], [-10.86, -9.66, 25.99], [-10.02, -1.22, 26.28], [-10.03, -3.92, 26.26], [-9.12, -9.06, 26.61], [-9.13, -6.37, 26.6], [-8.3, -4.54, 26.88], [-8.29, -0.61, 26.92], [-7.68, -7.72, 27.16], [-7.3, -2.57, 27.33], [-6.62, -9.51, 27.63], [-6.63, -5.92, 27.61], [-8.55, -0.76, 28.93], [-8.54, -4.4, 28.87], [-7.87, -7.72, 29.21], [-7.38, -2.59, 29.38], [-6.76, -5.78, 29.66], [-6.75, -9.64, 29.69], [-5.98, -1.21, 29.91], [-6.01, -3.94, 29.93], [-10.6, -9.04, 30.44], [-10.56, -6.38, 30.16], [-9.57, -4.5, 30.41], [-9.55, -0.66, 30.52], [-9.09, -7.62, 30.68], [-8.86, -2.62, 30.82], [-8.12, -9.45, 31.33], [-8.18, -5.84, 31.17], [-10.93, -0.76, 7.25], [-10.93, -4.37, 7.25], [-4.75, -7.7, 7.55], [-4.61, -2.57, 7.79], [-4.11, -5.77, 7.97], [-15.06, -9.63, 7.97], [-3.05, -1.26, 8.09], [-3.05, -3.87, 8.09], [-13.12, -9.06, 8.45], [-13.12, -6.35, 8.45], [-12.35, -4.51, 8.73], [-1.4, -0.62, 8.73], [-11.78, -7.7, 9.01], [-11.26, -2.57, 9.28], [-5.11, -9.52, 9.54], [-5.11, -5.89, 9.54], [-1.56, -0.76, 10.84], [-12.51, -4.37, 10.85], [-11.85, -7.7, 11.1], [-11.47, -2.57, 11.3], [-5.38, -5.75, 11.53], [-5.38, -9.67, 11.53], [-4.55, -1.23, 11.89], [-4.55, -3.91, 11.89], [-14.59, -9.05, 12.15], [-3.64, -6.36, 12.15], [-2.81, -4.52, 12.47], [-2.81, -0.62, 12.47], [-13.16, -7.7, 12.7], [-1.83, -2.57, 12.84], [-12.09, -9.52, 13.1], [-12.09, -5.89, 13.1], [-2.94, -0.76, 14.49], [-2.94, -4.38, 14.49], [-13.21, -7.7, 14.75], [-1.88, -2.57, 14.89], [-12.22, -5.75, 15.12], [-12.22, -9.66, 15.12], [-11.39, -1.22, 15.44], [-11.39, -3.91, 15.44], [-5.02, -9.05, 15.78], [-5.02, -6.36, 15.78], [-4.19, -4.52, 16.09], [-4.19, -0.62, 16.09], [-14.53, -7.7, 16.32], [-3.2, -2.57, 16.46], [-13.46, -9.52, 16.72], [-13.46, -5.89, 16.72], [-4.32, -0.76, 18.11], [-4.32, -4.38, 18.11], [-14.58, -7.7, 18.37], [-3.25, -2.57, 18.52], [-13.59, -5.75, 18.74], [-13.59, -9.66, 18.74], [-1.81, -1.22, 19.06], [-12.76, -3.91, 19.06], [-11.86, -9.05, 19.4], [-11.86, -6.36, 19.4], [-11.03, -4.52, 19.71], [-11.03, -0.62, 19.71], [-4.95, -7.7, 19.94], [-4.57, -2.57, 20.09], [-14.83, -9.52, 20.35], [-3.88, -5.89, 20.35], [-11.16, -0.76, 21.74], [-11.16, -4.38, 21.74], [-5.0, -7.7, 21.99], [-4.62, -2.57, 22.14], [-4.01, -5.75, 22.37], [-14.96, -9.66, 22.37], [-3.18, -1.22, 22.68], [-3.18, -3.91, 22.68], [-13.23, -9.05, 23.02], [-13.23, -6.36, 23.02], [-12.4, -4.52, 23.34], [-1.45, -0.62, 23.34], [-11.8, -7.7, 23.57], [-11.41, -2.57, 23.71], [-5.25, -9.52, 23.97], [-5.25, -5.89, 23.97], [-1.58, -0.76, 25.36], [-12.53, -4.38, 25.36], [-11.85, -7.7, 25.62], [-11.46, -2.57, 25.76], [-5.38, -5.75, 25.99], [-5.38, -9.66, 25.99], [-4.55, -1.23, 26.31], [-4.55, -3.91, 26.27], [-14.6, -9.04, 26.61], [-3.66, -6.36, 26.62], [-2.82, -4.53, 26.91], [-2.82, -0.63, 26.95], [-13.15, -7.71, 27.17], [-1.81, -2.55, 27.38], [-12.11, -9.5, 27.61], [-12.13, -5.89, 27.6], [-3.05, -0.71, 28.98], [-3.07, -4.37, 28.92], [-13.31, -7.72, 29.23], [-1.91, -2.55, 29.46], [-12.28, -5.73, 29.67], [-12.25, -9.63, 29.7], [-11.51, -1.2, 30.09], [-11.51, -3.91, 30.04], [-5.09, -9.03, 30.36], [-5.11, -6.41, 30.37], [-4.12, -4.51, 30.49], [-4.17, -0.67, 30.53], [-14.5, -7.7, 30.76], [-3.47, -2.58, 30.9], [-13.63, -9.58, 31.19], [-13.65, -5.85, 31.18], [-3.41, -5.64, 46.51], [-5.8, -5.12, 45.0], [-5.11, -7.5, 42.64], [-7.51, -6.98, 41.14], [-5.91, -5.03, 38.86], [-5.18, -7.43, 37.38], [-3.71, -5.31, 35.1], [-6.02, -4.89, 33.42], [-15.14, -10.04, 46.51], [-6.59, -9.53, 45.0], [-11.36, -1.63, 42.64], [-2.82, -1.11, 41.14], [-6.69, -9.44, 38.86], [-11.44, -1.62, 37.36], [-15.46, -9.81, 35.27], [-6.96, -9.45, 33.18], [-7.32, -7.1, 46.51], [-9.71, -6.59, 45.0], [-9.02, -8.96, 42.64], [-11.42, -8.44, 41.14], [-9.82, -6.5, 38.86], [-9.09, -8.92, 37.35], [-7.54, -7.02, 34.83], [-10.02, -6.53, 33.54], [-2.63, -1.23, 46.51], [-5.02, -0.72, 45.0], [-4.33, -3.1, 42.64], [-6.73, -2.57, 41.14], [-5.13, -0.63, 38.86], [-4.42, -3.02, 37.37], [-2.9, -1.02, 34.95], [-5.29, -0.55, 33.46], [-11.23, -8.57, 46.51], [-13.62, -8.06, 45.0], [-7.45, -0.16, 42.64], [-15.33, -9.91, 41.14], [-13.73, -7.97, 38.86], [-7.62, -0.1, 37.31], [-11.57, -8.44, 34.99], [-14.1, -7.81, 33.73], [-6.54, -2.7, 46.51], [-8.93, -2.19, 45.0], [-8.24, -4.56, 42.64], [-10.64, -4.04, 41.14], [-9.04, -2.1, 38.86], [-8.3, -4.54, 37.34], [-6.86, -2.49, 34.9], [-9.34, -1.76, 33.58], [-10.45, -4.17, 46.51], [-12.84, -3.66, 45.0], [-12.15, -6.03, 42.64], [-3.6, -5.51, 41.14], [-2.0, -3.57, 38.86], [-12.22, -5.98, 37.36], [-10.72, -3.95, 35.0], [-2.15, -3.46, 33.48]], "relaxed_positions_A": [[-5.45, -0.76, 7.25], [-5.46, -4.37, 7.25], [-10.22, -7.7, 7.55], [-10.09, -2.57, 7.79], [-9.58, -5.77, 7.97], [-9.58, -9.63, 7.97], [-8.52, -1.26, 8.09], [-8.53, -3.87, 8.09], [-7.65, -9.06, 8.45], [-7.65, -6.35, 8.45], [-6.88, -4.51, 8.73], [-6.88, -0.62, 8.73], [-6.3, -7.7, 9.01], [-5.79, -2.57, 9.28], [-10.58, -9.52, 9.54], [-10.58, -5.89, 9.54], [-7.04, -0.76, 10.84], [-7.03, -4.37, 10.85], [-6.38, -7.7, 11.1], [-5.99, -2.57, 11.3], [-10.86, -5.75, 11.53], [-10.86, -9.67, 11.53], [-10.03, -1.23, 11.89], [-10.03, -3.91, 11.89], [-9.12, -9.05, 12.15], [-9.12, -6.36, 12.15], [-8.29, -4.52, 12.47], [-8.29, -0.62, 12.47], [-7.68, -7.7, 12.7], [-7.3, -2.57, 12.84], [-6.62, -9.52, 13.1], [-6.62, -5.89, 13.1], [-8.42, -0.76, 14.49], [-8.42, -4.38, 14.49], [-7.74, -7.7, 14.75], [-7.35, -2.57, 14.89], [-6.75, -5.75, 15.12], [-6.75, -9.66, 15.12], [-5.92, -1.22, 15.44], [-5.92, -3.91, 15.44], [-10.49, -9.05, 15.78], [-10.49, -6.36, 15.78], [-9.66, -4.52, 16.09], [-9.66, -0.62, 16.09], [-9.05, -7.7, 16.32], [-8.67, -2.57, 16.46], [-7.99, -9.52, 16.72], [-7.99, -5.89, 16.72], [-9.79, -0.76, 18.11], [-9.79, -4.38, 18.11], [-9.11, -7.7, 18.37], [-8.72, -2.57, 18.52], [-8.12, -5.75, 18.74], [-8.12, -9.66, 18.74], [-7.29, -1.22, 19.06], [-7.29, -3.91, 19.06], [-6.39, -9.05, 19.4], [-6.39, -6.36, 19.4], [-5.56, -4.52, 19.71], [-5.56, -0.62, 19.71], [-10.42, -7.7, 19.94], [-10.04, -2.57, 20.09], [-9.36, -9.52, 20.35], [-9.36, -5.89, 20.35], [-5.69, -0.76, 21.74], [-5.69, -4.38, 21.74], [-10.48, -7.7, 21.99], [-10.09, -2.57, 22.14], [-9.49, -5.75, 22.37], [-9.49, -9.66, 22.37], [-8.66, -1.22, 22.68], [-8.66, -3.91, 22.68], [-7.76, -9.05, 23.02], [-7.76, -6.36, 23.02], [-6.93, -4.52, 23.34], [-6.93, -0.62, 23.34], [-6.32, -7.7, 23.57], [-5.94, -2.57, 23.71], [-10.73, -9.52, 23.97], [-10.73, -5.89, 23.97], [-7.06, -0.76, 25.36], [-7.06, -4.38, 25.36], [-6.37, -7.7, 25.62], [-5.99, -2.57, 25.76], [-10.86, -5.75, 25.99], [-10.86, -9.66, 25.99], [-10.03, -1.22, 26.28], [-10.03, -3.91, 26.27], [-9.12, -9.05, 26.61], [-9.12, -6.37, 26.6], [-8.3, -4.54, 26.89], [-8.3, -0.6, 26.93], [-7.68, -7.72, 27.17], [-7.31, -2.56, 27.34], [-6.62, -9.51, 27.63], [-6.63, -5.9, 27.6], [-8.55, -0.75, 28.93], [-8.52, -4.41, 28.88], [-7.85, -7.71, 29.19], [-7.35, -2.58, 29.4], [-6.75, -5.76, 29.67], [-6.77, -9.66, 29.71], [-5.99, -1.21, 29.96], [-5.99, -3.94, 29.95], [-10.59, -9.02, 30.35], [-10.56, -6.39, 30.2], [-9.55, -4.5, 30.43], [-9.55, -0.64, 30.53], [-9.06, -7.66, 30.7], [-8.83, -2.62, 30.83], [-8.16, -9.48, 31.25], [-8.15, -5.85, 31.18], [-10.93, -0.76, 7.25], [-10.93, -4.37, 7.25], [-4.75, -7.7, 7.55], [-4.61, -2.57, 7.79], [-4.11, -5.77, 7.97], [-15.06, -9.63, 7.97], [-3.05, -1.26, 8.09], [-3.05, -3.87, 8.09], [-13.12, -9.06, 8.45], [-13.12, -6.35, 8.45], [-12.35, -4.51, 8.73], [-1.4, -0.62, 8.73], [-11.78, -7.7, 9.01], [-11.26, -2.57, 9.28], [-5.11, -9.52, 9.54], [-5.11, -5.89, 9.54], [-1.56, -0.76, 10.84], [-12.51, -4.37, 10.85], [-11.85, -7.7, 11.1], [-11.47, -2.57, 11.3], [-5.38, -5.75, 11.53], [-5.38, -9.67, 11.53], [-4.55, -1.23, 11.89], [-4.55, -3.91, 11.89], [-14.59, -9.05, 12.15], [-3.64, -6.36, 12.15], [-2.81, -4.52, 12.47], [-2.81, -0.62, 12.47], [-13.16, -7.7, 12.7], [-1.83, -2.57, 12.84], [-12.09, -9.52, 13.1], [-12.09, -5.89, 13.1], [-2.94, -0.76, 14.49], [-2.94, -4.38, 14.49], [-13.21, -7.7, 14.75], [-1.88, -2.57, 14.89], [-12.22, -5.75, 15.12], [-12.22, -9.66, 15.12], [-11.39, -1.22, 15.44], [-11.39, -3.91, 15.44], [-5.02, -9.05, 15.78], [-5.02, -6.36, 15.78], [-4.19, -4.52, 16.09], [-4.19, -0.62, 16.09], [-14.53, -7.7, 16.32], [-3.2, -2.57, 16.46], [-13.46, -9.52, 16.72], [-13.46, -5.89, 16.72], [-4.32, -0.76, 18.11], [-4.32, -4.38, 18.11], [-14.58, -7.7, 18.37], [-3.25, -2.57, 18.52], [-13.59, -5.75, 18.74], [-13.59, -9.66, 18.74], [-1.81, -1.22, 19.06], [-12.76, -3.91, 19.06], [-11.86, -9.05, 19.4], [-11.86, -6.36, 19.4], [-11.03, -4.52, 19.71], [-11.03, -0.62, 19.71], [-4.95, -7.7, 19.94], [-4.57, -2.57, 20.09], [-14.83, -9.52, 20.35], [-3.88, -5.89, 20.35], [-11.16, -0.76, 21.74], [-11.16, -4.38, 21.74], [-5.0, -7.7, 21.99], [-4.62, -2.57, 22.14], [-4.01, -5.75, 22.37], [-14.96, -9.66, 22.37], [-3.18, -1.22, 22.68], [-3.18, -3.91, 22.68], [-13.23, -9.05, 23.02], [-13.23, -6.36, 23.02], [-12.4, -4.52, 23.34], [-1.45, -0.62, 23.34], [-11.8, -7.7, 23.57], [-11.41, -2.57, 23.71], [-5.25, -9.52, 23.97], [-5.25, -5.89, 23.97], [-1.58, -0.76, 25.36], [-12.53, -4.38, 25.36], [-11.85, -7.7, 25.62], [-11.46, -2.57, 25.76], [-5.38, -5.75, 25.99], [-5.38, -9.66, 25.99], [-4.56, -1.22, 26.3], [-4.56, -3.92, 26.28], [-14.6, -9.04, 26.62], [-3.65, -6.36, 26.62], [-2.82, -4.53, 26.92], [-2.82, -0.61, 26.94], [-13.16, -7.71, 27.18], [-1.83, -2.56, 27.37], [-12.11, -9.51, 27.61], [-12.12, -5.89, 27.61], [-3.04, -0.72, 28.96], [-3.06, -4.4, 28.92], [-13.32, -7.71, 29.22], [-1.9, -2.55, 29.44], [-12.26, -5.73, 29.68], [-12.25, -9.66, 29.69], [-11.49, -1.21, 30.05], [-11.49, -3.92, 30.02], [-5.1, -9.03, 30.37], [-5.09, -6.41, 30.31], [-4.1, -4.5, 30.49], [-4.13, -0.63, 30.52], [-14.5, -7.7, 30.76], [-3.41, -2.57, 30.88], [-13.62, -9.57, 31.2], [-13.64, -5.86, 31.2], [-3.31, -5.66, 46.59], [-5.71, -5.14, 45.08], [-5.01, -7.52, 42.73], [-7.42, -7.0, 41.23], [-5.81, -5.05, 38.95], [-5.09, -7.48, 37.46], [-3.65, -5.31, 35.17], [-5.97, -4.92, 33.48], [-15.04, -10.06, 46.59], [-6.49, -9.54, 45.08], [-11.27, -1.65, 42.73], [-2.72, -1.13, 41.23], [-6.59, -9.45, 38.95], [-11.33, -1.65, 37.42], [-15.41, -9.76, 35.34], [-6.7, -9.4, 33.47], [-7.22, -7.12, 46.59], [-9.62, -6.61, 45.08], [-8.92, -8.98, 42.73], [-11.33, -8.46, 41.23], [-9.72, -6.52, 38.95], [-8.99, -8.95, 37.43], [-7.48, -6.96, 34.97], [-9.94, -6.53, 33.58], [-2.53, -1.25, 46.59], [-4.93, -0.74, 45.08], [-4.23, -3.11, 42.73], [-6.63, -2.59, 41.23], [-5.03, -0.65, 38.95], [-4.32, -3.06, 37.45], [-2.8, -1.02, 35.03], [-5.2, -0.55, 33.53], [-11.13, -8.59, 46.59], [-13.53, -8.08, 45.08], [-7.36, -0.18, 42.73], [-15.24, -9.93, 41.23], [-13.63, -7.99, 38.95], [-7.44, -0.15, 37.42], [-11.47, -8.42, 35.07], [-13.98, -7.8, 33.77], [-6.44, -2.72, 46.59], [-8.84, -2.21, 45.08], [-8.14, -4.58, 42.73], [-10.54, -4.06, 41.23], [-8.94, -2.12, 38.95], [-8.2, -4.56, 37.43], [-6.77, -2.49, 34.95], [-9.25, -1.75, 33.64], [-10.35, -4.19, 46.59], [-12.75, -3.67, 45.08], [-12.05, -6.05, 42.73], [-3.51, -5.53, 41.23], [-1.9, -3.58, 38.95], [-12.13, -6.02, 37.43], [-10.64, -3.87, 35.09], [-2.07, -3.46, 33.55]], "largest_force_eV_per_A": 0.034}, "notes_on_the_results": {"warnings": ["Sb has few states at its Fermi level, which its faces, strain or doping can therefore move, and it's calculated without spin–orbit coupling."]}, "run_times": ["structure search with the learned potential PET-MAD and D3 (280 atoms): 584 s on 16 vCPUs (AMD EPYC).", "r²SCAN+rVV10 potentials and edges of a bulk crystal in our DFT code (16 atoms): 6 s on 16 vCPUs (AMD EPYC).", "HSE06 band edges of a bulk crystal in our DFT code (16 atoms): 13 s on 16 vCPUs (AMD EPYC).", "r²SCAN+rVV10 relaxation of a slab in our DFT code, 4 runs (56 to 280 atoms): 69 to 4,414 s each on 16 vCPUs (Intel Xeon).", "r²SCAN+rVV10 single point of a slab in our DFT code, 2 runs (224 to 280 atoms): 271 to 799 s each on 60 vCPUs (AMD EPYC).", "r²SCAN+rVV10 single point of a slab in our DFT code (56 atoms): 90 s on 16 vCPUs (Intel Xeon)."]}